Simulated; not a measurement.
{"formula": "Sc5Ge3S", "space_group": "P6_3/mcm", "property": "Bader charges", "method": {"name": "r²SCAN, with Bader's analysis of the density", "program": "our DFT code", "known_error": "In our tests on over 100 crystals, our DFT code's and VASP's mean charges of an element differed by 0.01 e in the median, and by about 0.3 e at most, in perchlorates, where our DFT code's match a calculation with all the electrons."}, "notes": ["Sites are numbered by element in the order of the structure's list, and are given only where an element's atoms differ by 0.05 e or more.", "A Bader charge is not an oxidation state: in a salt it's usually smaller, and in an alloy it also counts how the atoms share the space.", "Our own script averages the atoms' charges, and gives any maximum of the density on a bond between two like atoms of a non-metal or metalloid to those atoms.", "Electrons between the atoms, as in an electride, count as an atom's unless the density has a maximum there."], "structure": {"cell": {"a": 8.064, "c": 6.116}, "sites": [["Sc", "4d", "1/3", "2/3", 0], ["Sc", "6g", 0.2513, 0, 0.25], ["Ge", "6g", 0.6005, 0, 0.25], ["S", "2b", 0, 0, 0]], "relaxed_in": "r²SCAN", "starting_structure": "a guess, made by putting other elements into another crystal's structure, and relaxing or resizing it with learned potentials"}, "values": {"mean_charges_e": {"Sc": 1.52, "Ge": -2.04, "S": -1.49}, "charges_of_unlike_sites_e": {"Sc1": 1.44, "Sc2": 1.57}, "mean_basin_volumes_Å3": {"Sc": 11.7, "Ge": 30.9, "S": 20.9}}, "ground_state": {"method": "r²SCAN", "program": "our DFT code", "energy_above_hull_meV_per_atom": 0, "magnetic_order": "none"}, "run_times": {"this_property": ["Our DFT code, r²SCAN single point with Bader charges (18 atoms, 288 k-points, spin-polarised): 72 s on 16 vCPUs (AMD EPYC)."]}}